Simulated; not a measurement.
{"title": "Ordered monolayers of R–SH (R = 12,12,12-trifluorododecyl) on bare Al(111)", "method": "Plane-wave PAW DFT in VASP 6.6.1, at 0 K with no vibrations. rev-vdW-DF2 relaxed the structures, and r²SCAN+rVV10, optB88-vdW and BEEF-vdW are single points on those. The three vdW-DFs use VASP's recommended PAW datasets at 500 eV, and r²SCAN+rVV10 harder ones at 600 eV. The single points have real-space projectors, a dipole correction and on a metal a finer mesh of k-points than the relaxations. Smearing is Gaussian, of 0.15 eV on a metal and otherwise 0.03, and energies are extrapolated to none. At each density, rigid molecules with extended chains were packed from random starts, the learned potential PET-MAD-S with D3 relaxed and varied the best of those, and DFT relaxed the lowest few. The free molecule is the lowest of up to four conformers, with its chain extended.", "known_errors": "This kind of calculation missed our marks against measured monolayers, each of which was compared at its measured density, or else at the one with the lowest energy per molecule. For 33 layers the change of work function was off by 0.5 to 0.6 eV (69 to 87%, by the functional), mostly too negative, which is about as poor as guessing one value. Only 8 of those were measured from a clean face, and there rev-vdW-DF2 was off by 0.4 eV (56%). The tilts of 22 were off by 23° (109%), mostly too large. The thicknesses of 13 were off by 18%, and the densities of 18 by 19%, both mostly too small. The energies are unchecked. A second, harder search of 55 random layers found a packing over 0.1 eV lower for 3 of them, by up to 0.3 eV (16%). It moved their changes of work function, which depend strongly on the packing, by about 0.14 eV (12%) on average, and by up to 1.6 eV. Finer k-points moved 16 layers' energies by at most 0.02 eV (0.3% on average). The layer is a perfect crystal with at most three molecules in its cell, on a flat face. So small a cell can space the heads unevenly, which overstates a layer's crowding. A real layer has disordered chains, domains and pinholes, and may rebuild the face, as thiolates do on Cu, Ag and Au by binding adatoms. The search started from the stated form of the head, with acidic protons free to move, so another form may be lower. No barrier to forming the layer, or to its falling apart, was calculated. The energies leave out the entropy that a gas loses on binding, and any solvent, so they don't by themselves say which density forms. ", "face": {"name": "bare Al(111)", "made": "The slab was cut from the bulk crystal, with 4 atomic layers. The lowest 2 are held at the bulk's places. It keeps the lattice constants of r²SCAN+rVV10, and was relaxed again in each layer's own cell.", "known_error": "This slab is thin: in single points with six more planes, three layers bound 0.05 to 0.14 eV (3 to 4%) more weakly, and their changes of work function were up to 0.1 eV (8%) more negative."}, "molecule": {"formula": "C₁₂H₂₃F₃S", "smiles": "SCCCCCCCCCCCC(F)(F)F", "R": "12,12,12-trifluorododecyl"}, "equation": "R–SH → RS* + ½ H₂", "notation": "* marks what is on the face, and a negative energy is downhill from the clean face and the gas. A tilt is from the face's normal, and the thickness runs from the clean face's highest atom to each molecule's highest, both other than H, and is averaged over the cell's molecules. The change of work function is that of the vacuum level over the face, against that under the slab.", "layers": [{"molecules_per_nm²": 4.84, "area_per_molecule_Å²": 20.7, "molecules_in_the_cell": 1, "k_points": "10×10", "energy_of_the_equation_per_molecule_eV": {"rev-vdW-DF2": -2.08, "r²SCAN+rVV10": -2.09, "optB88-vdW": -2.56, "BEEF-vdW": -1.62}, "energy_per_area_in_rev-vdW-DF2_eV_per_nm²": -10.1, "change_of_work_function_eV": {"rev-vdW-DF2": 0.61, "r²SCAN+rVV10": 0.52, "optB88-vdW": 0.68, "BEEF-vdW": 0.7}, "work_function_of_the_clean_slab_eV": {"rev-vdW-DF2": 4.32, "r²SCAN+rVV10": 4.21, "optB88-vdW": 4.26, "BEEF-vdW": 4.32}, "tilt_of_each_tail_degrees": [34], "thickness_Å": 16.1, "gauche_bonds_within_the_cell's_tails": 0, "each_molecule's_bonds_to_the_face_Å": ["S–Al 2.43, S–Al 2.46"], "packings_relaxed_with_the_potential": 52, "DFT's_other_packings_above_it_eV_per_molecule": [0.04, 0.06]}, {"molecules_per_nm²": 4.15, "area_per_molecule_Å²": 24.1, "molecules_in_the_cell": 2, "k_points": "4×9", "energy_of_the_equation_per_molecule_eV": {"rev-vdW-DF2": -2.18, "r²SCAN+rVV10": -2.13, "optB88-vdW": -2.64, "BEEF-vdW": -1.89}, "energy_per_area_in_rev-vdW-DF2_eV_per_nm²": -9.1, "change_of_work_function_eV": {"rev-vdW-DF2": 0.89, "r²SCAN+rVV10": 0.82, "optB88-vdW": 0.95, "BEEF-vdW": 0.99}, "work_function_of_the_clean_slab_eV": {"rev-vdW-DF2": 4.23, "r²SCAN+rVV10": 4.15, "optB88-vdW": 4.21, "BEEF-vdW": 4.27}, "tilt_of_each_tail_degrees": [41, 41], "thickness_Å": 14.7, "gauche_bonds_within_the_cell's_tails": 0, "each_molecule's_bonds_to_the_face_Å": ["S–Al 2.42, S–Al 2.54", "S–Al 2.45, S–Al 2.47"], "packings_relaxed_with_the_potential": 80, "DFT's_other_packings_above_it_eV_per_molecule": [0.13, 0.16]}, {"molecules_per_nm²": 3.63, "area_per_molecule_Å²": 27.6, "molecules_in_the_cell": 1, "k_points": "8×8", "energy_of_the_equation_per_molecule_eV": {"rev-vdW-DF2": -2.26, "r²SCAN+rVV10": -2.24, "optB88-vdW": -2.7, "BEEF-vdW": -1.99}, "energy_per_area_in_rev-vdW-DF2_eV_per_nm²": -8.2, "change_of_work_function_eV": {"rev-vdW-DF2": 0.21, "r²SCAN+rVV10": 0.14, "optB88-vdW": 0.26, "BEEF-vdW": 0.29}, "work_function_of_the_clean_slab_eV": {"rev-vdW-DF2": 4.27, "r²SCAN+rVV10": 4.17, "optB88-vdW": 4.23, "BEEF-vdW": 4.28}, "tilt_of_each_tail_degrees": [48], "thickness_Å": 13.6, "gauche_bonds_within_the_cell's_tails": 0, "each_molecule's_bonds_to_the_face_Å": ["S–Al 2.44, S–Al 2.44"], "packings_relaxed_with_the_potential": 60, "DFT's_other_packings_above_it_eV_per_molecule": [0.05, 0.22]}], "between_the_densities": {"molecules_per_nm²_with_the_lowest_energy_per_molecule": {"rev-vdW-DF2": 3.63, "r²SCAN+rVV10": 3.63, "optB88-vdW": 3.63, "BEEF-vdW": 3.63}, "one_density_is_within_0.05_eV_of_the_lowest_in_every_method": true, "energy_of_each_added_molecule_eV": {"from 3.63 to 4.15 per nm²": {"rev-vdW-DF2": -1.6, "r²SCAN+rVV10": -1.4, "optB88-vdW": -2.2, "BEEF-vdW": -1.2}, "from 4.15 to 4.84 per nm²": {"rev-vdW-DF2": -1.4, "r²SCAN+rVV10": -1.8, "optB88-vdW": -2.1, "BEEF-vdW": 0.0}}, "note": "An added molecule's energy is a small difference between two layers, which magnifies their errors several times."}, "structure_of_one_layer": {"molecules_per_nm²": 4.15, "cell_Å": [[-9.871, -2.442, 0.0], [0.0, -4.885, 0.0], [0.0, 0.0, 42.0]], "atoms_Å": ["Al -2.82 -3.26 1.00 held", "Al -1.41 -4.07 3.30 held", "Al -0.03 -0.00 5.74", "Al -8.45 -3.45 7.91", "Al 0.00 -3.26 1.00 held", "Al -8.46 -6.51 3.30 held", "Al -7.02 -2.45 5.74", "Al -5.63 -3.37 8.19", "Al -1.41 -0.81 1.00 held", "Al 0.00 -1.63 3.30 held", "Al -8.46 -4.94 5.62", "Al -7.05 -5.84 8.26", "Al -7.05 -5.70 1.00 held", "Al -5.64 -1.63 3.30 held", "Al -4.26 -2.47 5.60", "Al -2.85 -3.26 7.84", "Al -8.46 -3.26 1.00 held", "Al -7.05 -4.07 3.30 held", "Al -5.67 -4.90 5.62", "Al -4.20 -5.70 7.89", "Al -5.64 -3.26 1.00 held", "Al -4.23 -4.07 3.30 held", "Al -2.80 -4.92 5.59", "Al -1.42 -0.91 8.18", "Al -4.23 -5.70 1.00 held", "Al -2.82 -1.63 3.30 held", "Al -1.39 -2.45 5.60", "Al 0.01 -3.36 8.22", "S -5.99 -7.03 10.24", "C -7.11 -8.08 11.28", "C -7.78 -7.32 12.41", "C -8.71 -8.25 13.20", "C -9.53 -7.53 14.27", "C -10.44 -8.47 15.06", "C -11.26 -7.77 16.14", "C -12.16 -8.72 16.93", "C -12.92 -8.04 18.06", "C -13.82 -9.00 18.84", "C -14.50 -8.34 20.04", "C -15.43 -9.31 20.77", "C -16.12 -8.68 21.95", "F -17.05 -9.52 22.51", "F -15.26 -8.32 22.94", "F -16.81 -7.53 21.60", "H -6.49 -8.92 11.65", "H -7.88 -8.52 10.61", "H -8.36 -6.48 12.00", "H -7.01 -6.89 13.08", "H -9.40 -8.75 12.49", "H -8.11 -9.06 13.67", "H -8.85 -7.00 14.97", "H -10.14 -6.74 13.79", "H -9.82 -9.26 15.53", "H -11.12 -8.99 14.36", "H -10.58 -7.25 16.83", "H -11.88 -6.98 15.67", "H -12.87 -9.21 16.24", "H -11.54 -9.54 17.35", "H -12.20 -7.56 18.75", "H -13.53 -7.21 17.65", "H -13.23 -9.86 19.18", "H -14.60 -9.40 18.15", "H -13.73 -7.97 20.74", "H -15.07 -7.46 19.70", "H -16.21 -9.68 20.10", "H -14.87 -10.18 21.15", "S -0.63 -4.67 10.21", "C -1.93 -3.78 11.18", "C -2.81 -4.73 11.98", "C -3.65 -3.98 13.02", "C -4.54 -4.91 13.85", "C -5.29 -4.17 14.97", "C -6.19 -5.08 15.80", "C -6.94 -4.33 16.91", "C -7.87 -5.22 17.74", "C -8.63 -4.45 18.82", "C -9.52 -5.35 19.69", "C -10.22 -4.55 20.79", "C -11.06 -5.41 21.69", "F -11.75 -4.68 22.61", "F -12.02 -6.12 20.98", "F -10.33 -6.34 22.37", "H -2.54 -3.16 10.49", "H -1.38 -3.09 11.84", "H -2.18 -5.48 12.49", "H -3.47 -5.30 11.29", "H -2.97 -3.42 13.69", "H -4.27 -3.22 12.51", "H -5.27 -5.41 13.19", "H -3.92 -5.71 14.29", "H -5.89 -3.35 14.53", "H -4.55 -3.68 15.64", "H -6.93 -5.57 15.14", "H -5.59 -5.90 16.25", "H -6.21 -3.84 17.58", "H -7.53 -3.51 16.46", "H -8.59 -5.73 17.07", "H -7.27 -6.03 18.21", "H -9.24 -3.66 18.35", "H -7.90 -3.93 19.48", "H -10.27 -5.85 19.05", "H -8.91 -6.15 20.14", "H -9.48 -4.04 21.43", "H -10.88 -3.78 20.37"]}, "run_times": ["rev-vdW-DF2 relaxation of a molecule in VASP, with the learned potential PET-MAD-S choosing the steps, 2 runs (39 atoms): 361 to 436 s each on 32 vCPUs (AMD EPYC).", "single points of a molecule in VASP, in rev-vdW-DF2, optB88-vdW, BEEF-vdW (39 atoms): 687 s on 32 vCPUs (AMD EPYC).", "single points of a molecule in VASP, in r²SCAN+rVV10 (39 atoms): 349 s on 32 vCPUs (AMD EPYC).", "rev-vdW-DF2 relaxation of a molecule in VASP, with the learned potential PET-MAD-S choosing the steps (2 atoms): 160 s on 8 vCPUs (AMD EPYC).", "single points of a molecule in VASP, in rev-vdW-DF2, optB88-vdW, BEEF-vdW (2 atoms): 206 s on 8 vCPUs (AMD EPYC).", "single points of a molecule in VASP, in r²SCAN+rVV10 (2 atoms): 183 s on 8 vCPUs (AMD EPYC).", "search over packings with the learned potential PET-MAD-S and D3, 2 runs (50 to 54 atoms): 164 to 202 s each on 16 vCPUs (AMD EPYC).", "rev-vdW-DF2 relaxation in VASP, with the learned potential PET-MAD-S choosing the steps, 10 runs (12 to 50 atoms): 320 to 2,060 s each on 16 vCPUs (AMD EPYC).", "single points in VASP, in rev-vdW-DF2, optB88-vdW, BEEF-vdW, 5 runs (12 to 50 atoms): 534 to 1,259 s each on 16 vCPUs (AMD EPYC).", "single points in VASP, in r²SCAN+rVV10, 6 runs (12 to 104 atoms): 706 to 1,925 s each on 32 vCPUs (AMD EPYC, Intel Xeon).", "single points in VASP, in rev-vdW-DF2, with spin (50 atoms): 580 s on 16 vCPUs (AMD EPYC).", "search over packings with the learned potential PET-MAD-S and D3 (104 atoms): 553 s on 32 vCPUs (AMD EPYC).", "rev-vdW-DF2 relaxation in VASP, with the learned potential PET-MAD-S choosing the steps, 6 runs (54 to 104 atoms): 796 to 3,656 s each on 32 vCPUs (AMD EPYC, Intel Xeon).", "single points in VASP, in rev-vdW-DF2, optB88-vdW, BEEF-vdW, 3 runs (54 to 104 atoms): 774 to 1,632 s each on 32 vCPUs (AMD EPYC, Intel Xeon).", "single points in VASP, in rev-vdW-DF2, with spin, 2 runs (54 to 104 atoms): 548 to 692 s each on 32 vCPUs (AMD EPYC)."]}